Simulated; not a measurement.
{"series": "Pairs of a vacancy of Al with a defect on a site of O in α-Al2O3, at the charge -2", "what_changes": "the partner", "about": "These values are gathered from the members' own records, and the series may have further members that aren't given here. A pair of members is compared in the methods that have both. The methods disagree on it if two put it in opposite orders, each by more than any stated margin, and it's otherwise too close to tell if one is within that margin. Signs are counted likewise. A percentage is null where the mean size is within the margin. Agreement between methods doesn't show that they're right.", "quantities": [{"quantity": "the relaxation volume with the Fermi level tied to the valence band's edge, in Å³", "methods_and_checks": ["Plane-wave PAW DFT, from supercells' stresses, with each method on its own lattice. Against measurements, and as a share of their mean size, HSE06 missed the volumes of 12 dopants in Si, Ge, GaAs and diamond by 20% on average, the pressure shifts of 16 levels in Si, Ge, GaAs and InP by 19%, and the traceless dipoles of 6 defects in Si and diamond by 26%, with every clear sign right. Most of those levels' shifts are largely the band's own. No other host was checked, and so no oxide or nitride."], "members": [{"member": "Cl on a site of O", "HSE06": 11.3, "DD-r²SCAN": 11.1, "r²SCAN": 11.1}, {"member": "F on a site of O", "HSE06": 4.8, "DD-r²SCAN": 4.3, "r²SCAN": 4.3, "HSEsol": 4.1}], "agreement": {"margin": 0.7, "all methods": {"on_each_member's_sign": {"agree": 2, "disagree": 0}, "on_each_pair's_order": {"agree": 1, "disagree": 0}}, "DD-r²SCAN against HSE06": {"on_each_member's_sign": {"agree": 2, "disagree": 0}, "on_each_pair's_order": {"agree": 1, "disagree": 0}, "mean_difference": -0.35, "mean_absolute_difference_as_percent_of_the_mean_size": 4.3, "mean_absolute_difference_in_changes_between_members_as_percent_of_their_mean_size": 4.6}, "r²SCAN against HSE06": {"on_each_member's_sign": {"agree": 2, "disagree": 0}, "on_each_pair's_order": {"agree": 1, "disagree": 0}, "mean_difference": -0.35, "mean_absolute_difference_as_percent_of_the_mean_size": 4.3, "mean_absolute_difference_in_changes_between_members_as_percent_of_their_mean_size": 4.6}}}]}